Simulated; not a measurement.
{"series": "Clusters of 3 Au atoms", "what_changes": "the substrate", "about": "These values are gathered from the members' own records, and the series may have further members that aren't given here. A pair of members is compared in the methods that have both. The methods disagree on it if two put it in opposite orders, each by more than any stated margin, and it's otherwise too close to tell if one is within that margin. Signs are counted likewise. A percentage is null where the mean size is within the margin. Agreement between methods doesn't show that they're right.", "quantities": [{"quantity": "binding per atom, against lone adatoms, in eV", "methods_and_checks": ["Slab DFT in our DFT code, on the lowest flat and heaped clusters that a search with learned potentials and DFT found. Each semilocal method relaxed those, and any hybrid's or VASP's values are single points. A positive binding is a gain. One that breaks or much stretches a bond of the slab counts as reacted, and is used only where no other was found, or where most clusters react. A cluster is heaped if an atom sits on top of others, or stands over 1.2 Å above one and clearly further from the slab, so an upright one counts. Any other is called flat, and can be tilted, puckered or even three-dimensional. Either may be a saddle. This method missed our own marks against measurements. In r²SCAN+rVV10, dimers' binding on metals had a median error of 47% (0.09 eV; always guessing the measured median gives 34%), too strong in 6 of 14, with the right sign in 10 of 11 changes over 0.1 eV. Lone atoms' binding, nearly all on metals, had a median error of 26% (0.53 eV; always guessing the measured median gives 15%), too strong in 21 of 26, with the right sign in 48 of 62 changes over 0.1 eV. Whether the flat cluster of six is the lower gave the observed wetting in 50 of 59 pairs, and wrongly said 'wets' in 9 and 'does not wet' in 0, while guessing that metals alone are wetted gets 50. No nitride, silica or passivated face was among these. The search can miss a form's lowest cluster, and the slab, its mesh or a sheet's cell can be too small. A search of twice the effort from another seed, on 25 random pairs whose surface mostly stays intact, ended over 0.1 eV lower for 8 of 129 structures and as much higher for 1 (by at most 1.2 eV, or 11% of that one's binding against free atoms). It found 6 forms that the first hadn't, and missed 3. With a denser mesh (and a metal one layer thicker) or a wider sheet, the binding per atom of 12 clusters of four against free atoms moved by at most 0.09 eV (2%). Heaped less flat moved by at most 0.11 eV (10% of its mean size), but for one case whose new search missed the lowest heap, by 2.0 eV."], "members": [{"member": "4H-SiC(0001), with one H on each top Si atom", "note": "The surface reacts, and a lower structure may well have been missed.", "r²SCAN+rVV10": 1.01, "PBEsol": 1.05, "rev-vdW-DF2": 0.98}, {"member": "Ag(111)", "r²SCAN+rVV10": 0.17, "RPBE": 0.07, "PBEsol": 0.19}, {"member": "Al(111)", "r²SCAN+rVV10": 0.14, "RPBE": 0.02, "PBEsol": 0.14}, {"member": "Co(0001)", "RPBE": 0.03, "r²SCAN+rVV10": 0.12}, {"member": "Cu(100)", "r²SCAN+rVV10": 0.12, "RPBE": 0.06, "PBEsol": 0.15}, {"member": "Cu(111)", "r²SCAN+rVV10": 0.13, "RPBE": 0.03, "PBEsol": 0.16}, {"member": "Ir(111)", "r²SCAN+rVV10": 0.14, "RPBE": 0.05, "PBEsol": 0.15}, {"member": "Mo(110)", "r²SCAN+rVV10": 0.06, "RPBE": -0.04, "PBEsol": 0.08}, {"member": "Mo(110), with half a layer of O in threefold hollows (2×1)", "r²SCAN+rVV10": 0.18, "RPBE": 0.11, "PBEsol": 0.2}, {"member": "Pt(111)", "note": "Its own record lists doubts.", "r²SCAN+rVV10": 0.16, "RPBE": 0.06, "PBEsol": 0.2}, {"member": "Rh(111)", "note": "Its own record lists doubts.", "PBEsol": 0.19, "r²SCAN+rVV10": 0.18, "RPBE": 0.09}, {"member": "Ru(0001)", "note": "Its own record lists doubts.", "r²SCAN+rVV10": 0.11, "RPBE": 0.02, "PBEsol": 0.12}, {"member": "Ru(0001), with a full layer of H in fcc hollows", "note": "Its own record lists doubts.", "r²SCAN+rVV10": 0.55, "RPBE": 0.56, "PBEsol": 0.55}, {"member": "Ru(0001), with a quarter layer of O in hcp hollows (2×2)", "note": "Its own record lists doubts.", "r²SCAN+rVV10": 0.15, "RPBE": 0.07, "PBEsol": 0.15}, {"member": "Si(100)-(2×1), with one H on each dimer atom", "note": "The surface reacts, and a lower structure may well have been missed.", "r²SCAN+rVV10": 0.46, "PBEsol": 0.61, "rev-vdW-DF2": 0.41}, {"member": "Si(111), with one CH₃ on each top Si atom", "note": "In r²SCAN+rVV10 the lone adatom has sunk into the surface, while 3 of the 3 atoms of the cluster that the energies use lie over 1.5 Å higher. So its bindings against lone adatoms include the cost of bringing those up, and don't say how atoms bind when they meet on top of the surface. A reacted structure lies 1.1 eV lower in r²SCAN+rVV10. A cluster on top may be only metastable, and bindings can't be compared between metals here. In rev-vdW-DF2 a structure is from another search. Its own record lists doubts.", "r²SCAN+rVV10": 1.01, "PBEsol": 0.45, "rev-vdW-DF2": 1.12}, {"member": "Si(111), with one H on each top Si atom", "note": "The surface reacts, and a lower structure may well have been missed.", "r²SCAN+rVV10": 1.0, "PBEsol": 1.01, "rev-vdW-DF2": 0.95}, {"member": "Ta(110)", "r²SCAN+rVV10": -0.03, "RPBE": -0.08, "PBEsol": 0.0}, {"member": "Ti(0001)", "note": "Its own record lists doubts.", "PBEsol": -0.01, "r²SCAN+rVV10": 0.09, "RPBE": -0.02}, {"member": "TiN(111), with a full layer of F in the places of the next N", "note": "Its own record lists doubts.", "r²SCAN+rVV10": 1.12, "RPBE": 1.05, "PBEsol": 1.21}, {"member": "TiN(111), with a full layer of NH in the places of the next N", "note": "Its own record lists doubts.", "r²SCAN+rVV10": 0.59, "RPBE": 0.49, "PBEsol": 0.52}, {"member": "TiN(111), with a full layer of O in the places of the next N", "note": "A reacted structure lies 0.3 eV lower in r²SCAN+rVV10. Its own record lists doubts.", "r²SCAN+rVV10": 1.48, "RPBE": 1.22, "PBEsol": 1.49}, {"member": "W(110)", "r²SCAN+rVV10": 0.03, "RPBE": -0.06, "PBEsol": 0.05}, {"member": "W(110), with half a layer of O in threefold hollows (2×1)", "r²SCAN+rVV10": 0.15, "RPBE": 0.07, "PBEsol": 0.17}, {"member": "a free monolayer of MoS₂, with one top S in 16 missing", "note": "The lone adatom sits in the cell's one vacancy, so a binding against lone adatoms or smaller clusters sets one cluster on one vacancy against parts that each have their own. It's far weaker than the binding of an atom that arrives over the perfect sheet, and a negative value doesn't mean that the atoms repel. Its flat form's atoms differ in height by 1.8 Å, so that form isn't a level layer. Its own record lists doubts.", "r²SCAN+rVV10": -0.46, "PBEsol": -0.45, "rev-vdW-DF2": -0.38}, {"member": "bare AlN(10-10)", "r²SCAN+rVV10": 0.61, "PBEsol": 0.68, "rev-vdW-DF2": 0.61}, {"member": "bare CoSi₂(111), ending in a Si–Co–Si trilayer", "r²SCAN+rVV10": -0.35, "RPBE": -0.3}, {"member": "bare GaAs(110)", "r²SCAN+rVV10": 0.58, "PBEsol": 0.61, "rev-vdW-DF2": 0.52}, {"member": "bare GaN(10-10)", "note": "Its flat form's atoms differ in height by 1.0 Å, so that form isn't a level layer.", "r²SCAN+rVV10": 0.63, "PBEsol": 0.69, "rev-vdW-DF2": 0.62}, {"member": "bare Ge(100), with buckled dimers (p(2×2))", "note": "Its heaped form reaches 1.3 Å deeper than the flat one, into the surface or a hollow of it, and so isn't a mound on top. A reacted structure lies 0.3 eV lower in r²SCAN+rVV10. In PBEsol and rev-vdW-DF2 its lone adatom is another, from a wider search. Its own record lists doubts.", "r²SCAN+rVV10": 0.16, "PBEsol": 0.08, "rev-vdW-DF2": 0.06}, {"member": "bare InP(110)", "note": "Its own record lists doubts.", "r²SCAN+rVV10": 0.53, "PBEsol": 0.59, "rev-vdW-DF2": 0.49}, {"member": "bare MgO(100)", "note": "Its flat form's atoms differ in height by 1.2 Å, so that form isn't a level layer. Its own record lists doubts.", "r²SCAN+rVV10": 0.81, "PBEsol": 0.95, "rev-vdW-DF2": 0.84}, {"member": "bare NiAl(110)", "r²SCAN+rVV10": 0.08, "RPBE": 0.02}, {"member": "bare NiSi(010), in the setting Pnma, whose b is the shortest axis", "note": "The surface reacts, and a lower structure may well have been missed.", "r²SCAN+rVV10": 0.01, "RPBE": -0.08}, {"member": "bare RuAl(110)", "note": "In r²SCAN+rVV10 its lone adatom is another, from a wider search. Its own record lists doubts.", "PBEsol": 0.16, "r²SCAN+rVV10": 0.12, "RPBE": 0.07}, {"member": "bare RuO₂(110)", "note": "In RPBE its lone adatom is another, from a wider search. Its own record lists doubts.", "PBEsol": 0.89, "r²SCAN+rVV10": 0.9, "RPBE": 0.77}, {"member": "bare Si(100), with buckled dimers (p(2×2))", "note": "Its own record lists doubts.", "r²SCAN+rVV10": 0.01, "PBEsol": 0.01, "rev-vdW-DF2": -0.02}, {"member": "bare TaC(100)", "r²SCAN+rVV10": 0.18, "RPBE": 0.04, "PBEsol": 0.24}, {"member": "bare TiC(100)", "r²SCAN+rVV10": 0.64, "RPBE": 0.62, "PBEsol": 0.65}, {"member": "bare TiN(100)", "note": "Its own record lists doubts.", "r²SCAN+rVV10": 0.12, "RPBE": -0.02, "PBEsol": 0.19}, {"member": "bare TiN(111), ending in Ti", "note": "Its own record lists doubts.", "PBEsol": 0.07, "r²SCAN+rVV10": 0.09, "RPBE": -0.03}, {"member": "bare WC(0001), ending in W", "r²SCAN+rVV10": -0.02, "RPBE": -0.06, "PBEsol": 0.06}, {"member": "bare ZrN(100)", "note": "Its own record lists doubts.", "r²SCAN+rVV10": 0.06, "RPBE": -0.09, "PBEsol": 0.05}, {"member": "bare cubic TaN(100), distorted", "note": "Its own record lists doubts.", "PBEsol": 0.23, "r²SCAN+rVV10": 0.19, "RPBE": 0.07}, {"member": "bare monoclinic HfO₂(-111)", "r²SCAN+rVV10": 0.9, "PBEsol": 1.04, "rev-vdW-DF2": 0.92}, {"member": "bare rutile TiO₂(110)", "r²SCAN+rVV10": 1.26, "PBEsol": 1.43, "rev-vdW-DF2": 1.28}, {"member": "bare tetragonal W₂N(001), of the β-Mo₂N type", "note": "Its flat form's atoms differ in height by 1.1 Å, so that form isn't a level layer. Its own record lists doubts.", "PBEsol": -0.19, "r²SCAN+rVV10": -0.17, "RPBE": -0.21}, {"member": "bare wurtzite ZnO(10-10)", "note": "Its flat form's atoms differ in height by 1.0 Å, so that form isn't a level layer.", "r²SCAN+rVV10": 0.76, "PBEsol": 0.83, "rev-vdW-DF2": 0.73}, {"member": "bare α-Al₂O₃(0001)", "note": "Its flat form's atoms differ in height by 1.2 Å, so that form isn't a level layer.", "r²SCAN+rVV10": 1.14, "PBEsol": 1.27, "rev-vdW-DF2": 1.11}, {"member": "bare β-Mo₂N(001)", "note": "Its flat form's atoms differ in height by 1.0 Å, so that form isn't a level layer. Its heaped form is an upright chain, and not a compact mound. Its own record lists doubts.", "PBEsol": -0.2, "r²SCAN+rVV10": -0.19, "RPBE": -0.23}, {"member": "bare β-Si₃N₄(0001)", "note": "Its flat form's atoms differ in height by 0.8 Å, so that form isn't a level layer. In PBEsol its lone adatom is another, from a wider search.", "r²SCAN+rVV10": 0.62, "PBEsol": 0.5, "rev-vdW-DF2": 0.59}, {"member": "bare θ-TaN(0001), ending in Ta", "note": "Its own record lists doubts.", "PBEsol": 0.0, "r²SCAN+rVV10": -0.04, "RPBE": -0.09}, {"member": "graphene", "r²SCAN+rVV10": 1.22, "PBEsol": 1.33, "rev-vdW-DF2": 1.17}, {"member": "hydroxylated monoclinic HfO₂(-111), with 2.3 terminal OH and 2.3 bridging OH per nm²", "r²SCAN+rVV10": 1.07, "PBEsol": 1.17, "rev-vdW-DF2": 1.03}, {"member": "hydroxylated α-Al₂O₃(0001), with 15.3 bridging OH per nm²", "note": "Its flat form's atoms differ in height by 1.0 Å, so that form isn't a level layer. Its own record lists doubts.", "r²SCAN+rVV10": 0.98, "PBEsol": 1.11, "rev-vdW-DF2": 0.98}, {"member": "monolayer 1T-HfS₂", "note": "Its own record lists doubts.", "r²SCAN+rVV10": 0.99, "PBEsol": 0.53, "rev-vdW-DF2": 0.9}, {"member": "monolayer 1T-PtSe₂", "r²SCAN+rVV10": 0.74, "PBEsol": 0.64, "rev-vdW-DF2": 0.61}, {"member": "monolayer 1T-SnS₂", "note": "Its own record lists doubts.", "r²SCAN+rVV10": 0.83, "PBEsol": 0.61, "rev-vdW-DF2": 0.64}, {"member": "monolayer MoSe₂", "r²SCAN+rVV10": 1.02, "PBEsol": 0.96, "rev-vdW-DF2": 0.92}, {"member": "monolayer MoS₂", "r²SCAN+rVV10": 1.06, "PBEsol": 1.11, "rev-vdW-DF2": 0.99}, {"member": "monolayer MoTe₂", "r²SCAN+rVV10": 0.79, "PBEsol": 0.73, "rev-vdW-DF2": 0.71}, {"member": "monolayer WSe₂", "r²SCAN+rVV10": 1.05, "PBEsol": 1.0, "rev-vdW-DF2": 0.95}, {"member": "monolayer WS₂", "r²SCAN+rVV10": 1.06, "PBEsol": 1.13, "rev-vdW-DF2": 1.0}, {"member": "monolayer h-BN", "note": "Its flat form's atoms differ in height by 1.0 Å, so that form isn't a level layer.", "r²SCAN+rVV10": 1.21, "PBEsol": 1.34, "rev-vdW-DF2": 1.19}, {"member": "α-cristobalite SiO₂(101) with 2.4 OSiMe₃ and 2.4 OH per nm²", "note": "Its flat form's atoms differ in height by 0.8 Å, so that form isn't a level layer. In PBEsol a structure is from another search. Its own record lists doubts.", "r²SCAN+rVV10": 1.24, "PBEsol": 1.4, "rev-vdW-DF2": 1.18}, {"member": "α-cristobalite SiO₂(101) with 4.9 F per nm²", "note": "Its flat form's atoms differ in height by 1.0 Å, so that form isn't a level layer.", "r²SCAN+rVV10": 1.25, "PBEsol": 1.38, "rev-vdW-DF2": 1.21}, {"member": "α-cristobalite SiO₂(101) with 4.9 single silanols per nm²", "note": "Its flat form's atoms differ in height by 1.3 Å, so that form isn't a level layer. Its own record lists doubts.", "r²SCAN+rVV10": 1.29, "PBEsol": 1.34, "rev-vdW-DF2": 1.25}, {"member": "β-Si₃N₄(10-10) with 4.5 NH₂ and 4.5 NH per nm²", "note": "Its own record lists doubts.", "r²SCAN+rVV10": 1.14, "PBEsol": 1.22, "rev-vdW-DF2": 1.1}, {"member": "θ-TaN(0001), with a full layer of NH in the places of the next N", "note": "In r²SCAN+rVV10 its lone adatom is another, from a wider search. Its own record lists doubts.", "PBEsol": 0.76, "r²SCAN+rVV10": 0.81, "RPBE": 0.72}], "agreement": {"margin": 0.04, "PBEsol against r²SCAN+rVV10": {"on_each_member's_sign": {"agree": 59, "disagree": 0, "too_close_to_tell": 6}, "on_each_pair's_order": {"agree": 1795, "disagree": 48, "too_close_to_tell": 237}, "mean_difference": 0.0122, "mean_absolute_difference_as_percent_of_the_mean_size": 12.6, "mean_absolute_difference_in_changes_between_members_as_percent_of_their_mean_size": 19.7}, "RPBE against r²SCAN+rVV10": {"on_each_member's_sign": {"agree": 20, "disagree": 1, "too_close_to_tell": 15}, "on_each_pair's_order": {"agree": 464, "disagree": 0, "too_close_to_tell": 166}, "mean_difference": -0.0853, "mean_absolute_difference_as_percent_of_the_mean_size": 33.0, "mean_absolute_difference_in_changes_between_members_as_percent_of_their_mean_size": 15.1}, "rev-vdW-DF2 against r²SCAN+rVV10": {"on_each_member's_sign": {"agree": 32, "disagree": 0, "too_close_to_tell": 1}, "on_each_pair's_order": {"agree": 456, "disagree": 4, "too_close_to_tell": 68}, "mean_difference": -0.0397, "mean_absolute_difference_as_percent_of_the_mean_size": 6.3, "mean_absolute_difference_in_changes_between_members_as_percent_of_their_mean_size": 14.9}}}, {"quantity": "energy per atom over the bulk metal, in eV", "methods_and_checks": ["Slab DFT in our DFT code, on the lowest flat and heaped clusters that a search with learned potentials and DFT found. Each semilocal method relaxed those, and any hybrid's or VASP's values are single points. A positive binding is a gain. One that breaks or much stretches a bond of the slab counts as reacted, and is used only where no other was found, or where most clusters react. A cluster is heaped if an atom sits on top of others, or stands over 1.2 Å above one and clearly further from the slab, so an upright one counts. Any other is called flat, and can be tilted, puckered or even three-dimensional. Either may be a saddle. This method missed our own marks against measurements. In r²SCAN+rVV10, dimers' binding on metals had a median error of 47% (0.09 eV; always guessing the measured median gives 34%), too strong in 6 of 14, with the right sign in 10 of 11 changes over 0.1 eV. Lone atoms' binding, nearly all on metals, had a median error of 26% (0.53 eV; always guessing the measured median gives 15%), too strong in 21 of 26, with the right sign in 48 of 62 changes over 0.1 eV. Whether the flat cluster of six is the lower gave the observed wetting in 50 of 59 pairs, and wrongly said 'wets' in 9 and 'does not wet' in 0, while guessing that metals alone are wetted gets 50. No nitride, silica or passivated face was among these. The search can miss a form's lowest cluster, and the slab, its mesh or a sheet's cell can be too small. A search of twice the effort from another seed, on 25 random pairs whose surface mostly stays intact, ended over 0.1 eV lower for 8 of 129 structures and as much higher for 1 (by at most 1.2 eV, or 11% of that one's binding against free atoms). It found 6 forms that the first hadn't, and missed 3. With a denser mesh (and a metal one layer thicker) or a wider sheet, the binding per atom of 12 clusters of four against free atoms moved by at most 0.09 eV (2%). Heaped less flat moved by at most 0.11 eV (10% of its mean size), but for one case whose new search missed the lowest heap, by 2.0 eV."], "members": [{"member": "4H-SiC(0001), with one H on each top Si atom", "note": "The surface reacts, and a lower structure may well have been missed.", "r²SCAN+rVV10": 1.53, "PBEsol": 1.38, "rev-vdW-DF2": 1.35}, {"member": "Ag(111)", "r²SCAN+rVV10": 0.54, "RPBE": 0.26, "PBEsol": 0.56}, {"member": "Al(111)", "r²SCAN+rVV10": -0.02, "RPBE": -0.44, "PBEsol": -0.18}, {"member": "Co(0001)", "RPBE": -0.16, "r²SCAN+rVV10": 0.09}, {"member": "Cu(100)", "r²SCAN+rVV10": -0.08, "RPBE": -0.26, "PBEsol": -0.07}, {"member": "Cu(111)", "r²SCAN+rVV10": 0.23, "RPBE": -0.03, "PBEsol": 0.25}, {"member": "Ir(111)", "r²SCAN+rVV10": 0.23, "RPBE": -0.01, "PBEsol": 0.22}, {"member": "Mo(110)", "r²SCAN+rVV10": -0.38, "RPBE": -0.65, "PBEsol": -0.42}, {"member": "Mo(110), with half a layer of O in threefold hollows (2×1)", "r²SCAN+rVV10": 0.3, "RPBE": 0.13, "PBEsol": 0.29}, {"member": "Pt(111)", "note": "Its own record lists doubts.", "r²SCAN+rVV10": 0.3, "RPBE": 0.08, "PBEsol": 0.31}, {"member": "Rh(111)", "note": "Its own record lists doubts.", "PBEsol": 0.17, "r²SCAN+rVV10": 0.17, "RPBE": -0.08}, {"member": "Ru(0001)", "note": "Its own record lists doubts.", "r²SCAN+rVV10": -0.05, "RPBE": -0.31, "PBEsol": -0.07}, {"member": "Ru(0001), with a full layer of H in fcc hollows", "note": "Its own record lists doubts.", "r²SCAN+rVV10": 1.04, "RPBE": 0.63, "PBEsol": 0.91}, {"member": "Ru(0001), with a quarter layer of O in hcp hollows (2×2)", "note": "Its own record lists doubts.", "r²SCAN+rVV10": 0.45, "RPBE": 0.25, "PBEsol": 0.45}, {"member": "Si(100)-(2×1), with one H on each dimer atom", "note": "The surface reacts, and a lower structure may well have been missed.", "r²SCAN+rVV10": 0.97, "PBEsol": 0.82, "rev-vdW-DF2": 0.81}, {"member": "Si(111), with one CH₃ on each top Si atom", "note": "A reacted structure lies 1.1 eV lower in r²SCAN+rVV10. A cluster on top may be only metastable, and bindings can't be compared between metals here. In rev-vdW-DF2 a structure is from another search. Its own record lists doubts.", "r²SCAN+rVV10": 2.15, "PBEsol": 2.06, "rev-vdW-DF2": 1.82}, {"member": "Si(111), with one H on each top Si atom", "note": "The surface reacts, and a lower structure may well have been missed.", "r²SCAN+rVV10": 1.2, "PBEsol": 0.96, "rev-vdW-DF2": 1.05}, {"member": "Ta(110)", "r²SCAN+rVV10": -0.91, "RPBE": -1.14, "PBEsol": -0.85}, {"member": "Ti(0001)", "note": "Its own record lists doubts.", "PBEsol": -0.95, "r²SCAN+rVV10": -0.7, "RPBE": -1.17}, {"member": "TiN(111), with a full layer of F in the places of the next N", "note": "Its own record lists doubts.", "r²SCAN+rVV10": 2.18, "RPBE": 1.34, "PBEsol": 2.19}, {"member": "TiN(111), with a full layer of NH in the places of the next N", "note": "Its own record lists doubts.", "r²SCAN+rVV10": 1.52, "RPBE": 0.83, "PBEsol": 1.49}, {"member": "TiN(111), with a full layer of O in the places of the next N", "note": "A reacted structure lies 0.3 eV lower in r²SCAN+rVV10. Its own record lists doubts.", "r²SCAN+rVV10": 1.74, "RPBE": 1.19, "PBEsol": 1.71}, {"member": "W(110)", "r²SCAN+rVV10": -0.42, "RPBE": -0.66, "PBEsol": -0.44}, {"member": "W(110), with half a layer of O in threefold hollows (2×1)", "r²SCAN+rVV10": 0.18, "RPBE": 0.02, "PBEsol": 0.17}, {"member": "a free monolayer of MoS₂, with one top S in 16 missing", "note": "Its flat form's atoms differ in height by 1.8 Å, so that form isn't a level layer. Its own record lists doubts.", "r²SCAN+rVV10": 1.03, "PBEsol": 0.96, "rev-vdW-DF2": 0.86}, {"member": "bare AlN(10-10)", "r²SCAN+rVV10": 0.78, "PBEsol": 0.76, "rev-vdW-DF2": 0.62}, {"member": "bare CoSi₂(111), ending in a Si–Co–Si trilayer", "r²SCAN+rVV10": 0.01, "RPBE": -0.15}, {"member": "bare GaAs(110)", "r²SCAN+rVV10": 0.77, "PBEsol": 0.62, "rev-vdW-DF2": 0.61}, {"member": "bare GaN(10-10)", "note": "Its flat form's atoms differ in height by 1.0 Å, so that form isn't a level layer.", "r²SCAN+rVV10": 0.89, "PBEsol": 0.93, "rev-vdW-DF2": 0.76}, {"member": "bare Ge(100), with buckled dimers (p(2×2))", "note": "Its heaped form reaches 1.3 Å deeper than the flat one, into the surface or a hollow of it, and so isn't a mound on top. A reacted structure lies 0.3 eV lower in r²SCAN+rVV10. In PBEsol and rev-vdW-DF2 its lone adatom is another, from a wider search. Its own record lists doubts.", "r²SCAN+rVV10": 0.52, "PBEsol": 0.5, "rev-vdW-DF2": 0.38}, {"member": "bare InP(110)", "note": "Its own record lists doubts.", "r²SCAN+rVV10": 0.67, "PBEsol": 0.54, "rev-vdW-DF2": 0.52}, {"member": "bare MgO(100)", "note": "Its flat form's atoms differ in height by 1.2 Å, so that form isn't a level layer. Its own record lists doubts.", "r²SCAN+rVV10": 1.66, "PBEsol": 1.61, "rev-vdW-DF2": 1.45}, {"member": "bare NiAl(110)", "r²SCAN+rVV10": 0.08, "RPBE": -0.17}, {"member": "bare NiSi(010), in the setting Pnma, whose b is the shortest axis", "note": "The surface reacts, and a lower structure may well have been missed.", "r²SCAN+rVV10": -0.27, "RPBE": -0.47}, {"member": "bare RuAl(110)", "note": "In r²SCAN+rVV10 its lone adatom is another, from a wider search. Its own record lists doubts.", "PBEsol": -0.04, "r²SCAN+rVV10": 0.02, "RPBE": -0.29}, {"member": "bare RuO₂(110)", "note": "In RPBE its lone adatom is another, from a wider search. Its own record lists doubts.", "PBEsol": 0.96, "r²SCAN+rVV10": 1.04, "RPBE": 0.54}, {"member": "bare Si(100), with buckled dimers (p(2×2))", "note": "Its own record lists doubts.", "r²SCAN+rVV10": 0.06, "PBEsol": 0.13, "rev-vdW-DF2": 0.06}, {"member": "bare TaC(100)", "r²SCAN+rVV10": 0.72, "RPBE": 0.35, "PBEsol": 0.67}, {"member": "bare TiC(100)", "r²SCAN+rVV10": 0.74, "RPBE": 0.31, "PBEsol": 0.64}, {"member": "bare TiN(100)", "note": "Its own record lists doubts.", "r²SCAN+rVV10": 0.87, "RPBE": 0.41, "PBEsol": 0.96}, {"member": "bare TiN(111), ending in Ti", "note": "Its own record lists doubts.", "PBEsol": -0.86, "r²SCAN+rVV10": -0.81, "RPBE": -1.1}, {"member": "bare WC(0001), ending in W", "r²SCAN+rVV10": -0.32, "RPBE": -0.52, "PBEsol": -0.37}, {"member": "bare ZrN(100)", "note": "Its own record lists doubts.", "r²SCAN+rVV10": 0.25, "RPBE": -0.09, "PBEsol": 0.46}, {"member": "bare cubic TaN(100), distorted", "note": "Its own record lists doubts.", "PBEsol": 0.43, "r²SCAN+rVV10": 0.37, "RPBE": 0.04}, {"member": "bare monoclinic HfO₂(-111)", "r²SCAN+rVV10": 1.43, "PBEsol": 1.45, "rev-vdW-DF2": 1.31}, {"member": "bare rutile TiO₂(110)", "r²SCAN+rVV10": 1.51, "PBEsol": 1.48, "rev-vdW-DF2": 1.33}, {"member": "bare tetragonal W₂N(001), of the β-Mo₂N type", "note": "Its flat form's atoms differ in height by 1.1 Å, so that form isn't a level layer. Its own record lists doubts.", "PBEsol": -0.27, "r²SCAN+rVV10": -0.24, "RPBE": -0.44}, {"member": "bare wurtzite ZnO(10-10)", "note": "Its flat form's atoms differ in height by 1.0 Å, so that form isn't a level layer.", "r²SCAN+rVV10": 1.29, "PBEsol": 1.37, "rev-vdW-DF2": 1.16}, {"member": "bare α-Al₂O₃(0001)", "note": "Its flat form's atoms differ in height by 1.2 Å, so that form isn't a level layer.", "r²SCAN+rVV10": 1.46, "PBEsol": 1.45, "rev-vdW-DF2": 1.25}, {"member": "bare β-Mo₂N(001)", "note": "Its flat form's atoms differ in height by 1.0 Å, so that form isn't a level layer. Its heaped form is an upright chain, and not a compact mound. Its own record lists doubts.", "PBEsol": -0.04, "r²SCAN+rVV10": 0.02, "RPBE": -0.22}, {"member": "bare β-Si₃N₄(0001)", "note": "Its flat form's atoms differ in height by 0.8 Å, so that form isn't a level layer. In PBEsol its lone adatom is another, from a wider search.", "r²SCAN+rVV10": 0.41, "PBEsol": 0.38, "rev-vdW-DF2": 0.3}, {"member": "bare θ-TaN(0001), ending in Ta", "note": "Its own record lists doubts.", "PBEsol": -0.87, "r²SCAN+rVV10": -0.87, "RPBE": -1.07}, {"member": "graphene", "r²SCAN+rVV10": 2.09, "PBEsol": 2.0, "rev-vdW-DF2": 1.82}, {"member": "hydroxylated monoclinic HfO₂(-111), with 2.3 terminal OH and 2.3 bridging OH per nm²", "r²SCAN+rVV10": 1.47, "PBEsol": 1.54, "rev-vdW-DF2": 1.36}, {"member": "hydroxylated α-Al₂O₃(0001), with 15.3 bridging OH per nm²", "note": "Its flat form's atoms differ in height by 1.0 Å, so that form isn't a level layer. Its own record lists doubts.", "r²SCAN+rVV10": 1.82, "PBEsol": 1.77, "rev-vdW-DF2": 1.58}, {"member": "monolayer 1T-HfS₂", "note": "Its own record lists doubts.", "r²SCAN+rVV10": 1.58, "PBEsol": 1.41, "rev-vdW-DF2": 1.31}, {"member": "monolayer 1T-PtSe₂", "r²SCAN+rVV10": 1.53, "PBEsol": 1.39, "rev-vdW-DF2": 1.28}, {"member": "monolayer 1T-SnS₂", "note": "Its own record lists doubts.", "r²SCAN+rVV10": 1.46, "PBEsol": 1.24, "rev-vdW-DF2": 1.14}, {"member": "monolayer MoSe₂", "r²SCAN+rVV10": 1.76, "PBEsol": 1.67, "rev-vdW-DF2": 1.51}, {"member": "monolayer MoS₂", "r²SCAN+rVV10": 1.72, "PBEsol": 1.63, "rev-vdW-DF2": 1.48}, {"member": "monolayer MoTe₂", "r²SCAN+rVV10": 1.64, "PBEsol": 1.52, "rev-vdW-DF2": 1.39}, {"member": "monolayer WSe₂", "r²SCAN+rVV10": 1.82, "PBEsol": 1.72, "rev-vdW-DF2": 1.56}, {"member": "monolayer WS₂", "r²SCAN+rVV10": 1.8, "PBEsol": 1.7, "rev-vdW-DF2": 1.55}, {"member": "monolayer h-BN", "note": "Its flat form's atoms differ in height by 1.0 Å, so that form isn't a level layer.", "r²SCAN+rVV10": 2.06, "PBEsol": 1.98, "rev-vdW-DF2": 1.8}, {"member": "α-cristobalite SiO₂(101) with 2.4 OSiMe₃ and 2.4 OH per nm²", "note": "Its flat form's atoms differ in height by 0.8 Å, so that form isn't a level layer. In PBEsol a structure is from another search. Its own record lists doubts.", "r²SCAN+rVV10": 1.89, "PBEsol": 1.91, "rev-vdW-DF2": 1.74}, {"member": "α-cristobalite SiO₂(101) with 4.9 F per nm²", "note": "Its flat form's atoms differ in height by 1.0 Å, so that form isn't a level layer.", "r²SCAN+rVV10": 2.21, "PBEsol": 2.24, "rev-vdW-DF2": 1.97}, {"member": "α-cristobalite SiO₂(101) with 4.9 single silanols per nm²", "note": "Its flat form's atoms differ in height by 1.3 Å, so that form isn't a level layer. Its own record lists doubts.", "r²SCAN+rVV10": 1.99, "PBEsol": 1.94, "rev-vdW-DF2": 1.76}, {"member": "β-Si₃N₄(10-10) with 4.5 NH₂ and 4.5 NH per nm²", "note": "Its own record lists doubts.", "r²SCAN+rVV10": 1.3, "PBEsol": 1.29, "rev-vdW-DF2": 1.11}, {"member": "θ-TaN(0001), with a full layer of NH in the places of the next N", "note": "In r²SCAN+rVV10 its lone adatom is another, from a wider search. Its own record lists doubts.", "PBEsol": 1.62, "r²SCAN+rVV10": 1.64, "RPBE": 0.97}], "agreement": {"margin": 0.04, "PBEsol against r²SCAN+rVV10": {"on_each_member's_sign": {"agree": 62, "disagree": 0, "too_close_to_tell": 3}, "on_each_pair's_order": {"agree": 1961, "disagree": 23, "too_close_to_tell": 96}, "mean_difference": -0.0437, "mean_absolute_difference_as_percent_of_the_mean_size": 6.8, "mean_absolute_difference_in_changes_between_members_as_percent_of_their_mean_size": 9.1}, "RPBE against r²SCAN+rVV10": {"on_each_member's_sign": {"agree": 24, "disagree": 4, "too_close_to_tell": 8}, "on_each_pair's_order": {"agree": 590, "disagree": 6, "too_close_to_tell": 34}, "mean_difference": -0.326, "mean_absolute_difference_as_percent_of_the_mean_size": 59.3, "mean_absolute_difference_in_changes_between_members_as_percent_of_their_mean_size": 20.9}, "rev-vdW-DF2 against r²SCAN+rVV10": {"on_each_member's_sign": {"agree": 33, "disagree": 0}, "on_each_pair's_order": {"agree": 489, "disagree": 2, "too_close_to_tell": 37}, "mean_difference": -0.196, "mean_absolute_difference_as_percent_of_the_mean_size": 13.9, "mean_absolute_difference_in_changes_between_members_as_percent_of_their_mean_size": 12.8}}}, {"quantity": "heaped less flat, for the whole cluster (positive if flat is lower), in eV", "methods_and_checks": ["Slab DFT in our DFT code, on the lowest flat and heaped clusters that a search with learned potentials and DFT found. Each semilocal method relaxed those, and any hybrid's or VASP's values are single points. A positive binding is a gain. One that breaks or much stretches a bond of the slab counts as reacted, and is used only where no other was found, or where most clusters react. A cluster is heaped if an atom sits on top of others, or stands over 1.2 Å above one and clearly further from the slab, so an upright one counts. Any other is called flat, and can be tilted, puckered or even three-dimensional. Either may be a saddle. This method missed our own marks against measurements. In r²SCAN+rVV10, dimers' binding on metals had a median error of 47% (0.09 eV; always guessing the measured median gives 34%), too strong in 6 of 14, with the right sign in 10 of 11 changes over 0.1 eV. Lone atoms' binding, nearly all on metals, had a median error of 26% (0.53 eV; always guessing the measured median gives 15%), too strong in 21 of 26, with the right sign in 48 of 62 changes over 0.1 eV. Whether the flat cluster of six is the lower gave the observed wetting in 50 of 59 pairs, and wrongly said 'wets' in 9 and 'does not wet' in 0, while guessing that metals alone are wetted gets 50. No nitride, silica or passivated face was among these. The search can miss a form's lowest cluster, and the slab, its mesh or a sheet's cell can be too small. A search of twice the effort from another seed, on 25 random pairs whose surface mostly stays intact, ended over 0.1 eV lower for 8 of 129 structures and as much higher for 1 (by at most 1.2 eV, or 11% of that one's binding against free atoms). It found 6 forms that the first hadn't, and missed 3. With a denser mesh (and a metal one layer thicker) or a wider sheet, the binding per atom of 12 clusters of four against free atoms moved by at most 0.09 eV (2%). Heaped less flat moved by at most 0.11 eV (10% of its mean size), but for one case whose new search missed the lowest heap, by 2.0 eV."], "members": [{"member": "Ag(111)", "r²SCAN+rVV10": 0.88, "RPBE": 0.43, "PBEsol": 0.76}, {"member": "Al(111)", "r²SCAN+rVV10": 1.04, "RPBE": 0.77, "PBEsol": 1.14}, {"member": "Co(0001)", "RPBE": 0.67, "r²SCAN+rVV10": 1.17}, {"member": "Cu(100)", "r²SCAN+rVV10": 1.28, "RPBE": 0.82, "PBEsol": 1.24}, {"member": "Cu(111)", "r²SCAN+rVV10": 1.14, "RPBE": 0.67, "PBEsol": 1.05}, {"member": "Ir(111)", "r²SCAN+rVV10": 0.72, "RPBE": 0.3, "PBEsol": 0.65}, {"member": "Mo(110)", "r²SCAN+rVV10": 1.35, "RPBE": 0.94, "PBEsol": 1.34}, {"member": "Mo(110), with half a layer of O in threefold hollows (2×1)", "r²SCAN+rVV10": 0.8, "RPBE": 0.33, "PBEsol": 0.74}, {"member": "Pt(111)", "note": "Its own record lists doubts.", "r²SCAN+rVV10": 0.74, "RPBE": 0.26, "PBEsol": 0.67}, {"member": "Rh(111)", "note": "Its own record lists doubts.", "PBEsol": 0.93, "r²SCAN+rVV10": 1.04, "RPBE": 0.59}, {"member": "Ru(0001)", "note": "Its own record lists doubts.", "r²SCAN+rVV10": 1.21, "RPBE": 0.79, "PBEsol": 1.13}, {"member": "Ru(0001), with a full layer of H in fcc hollows", "note": "Its own record lists doubts.", "r²SCAN+rVV10": 0.01, "RPBE": -0.52, "PBEsol": 0.09}, {"member": "Ru(0001), with a quarter layer of O in hcp hollows (2×2)", "note": "Its own record lists doubts.", "r²SCAN+rVV10": 0.55, "RPBE": 0.14, "PBEsol": 0.5}, {"member": "Si(111), with one CH₃ on each top Si atom", "note": "A reacted structure lies 1.1 eV lower in r²SCAN+rVV10. A cluster on top may be only metastable, and bindings can't be compared between metals here. In rev-vdW-DF2 a structure is from another search. Its own record lists doubts.", "r²SCAN+rVV10": -0.03, "PBEsol": -0.02, "rev-vdW-DF2": 0.24}, {"member": "Ta(110)", "r²SCAN+rVV10": 1.92, "RPBE": 1.49, "PBEsol": 1.79}, {"member": "TiN(111), with a full layer of F in the places of the next N", "note": "Its own record lists doubts.", "r²SCAN+rVV10": 0.28, "RPBE": 0.28, "PBEsol": 0.18}, {"member": "TiN(111), with a full layer of NH in the places of the next N", "note": "Its own record lists doubts.", "r²SCAN+rVV10": 0.82, "RPBE": 1.07, "PBEsol": 0.56}, {"member": "W(110)", "r²SCAN+rVV10": 1.22, "RPBE": 0.81, "PBEsol": 1.21}, {"member": "W(110), with half a layer of O in threefold hollows (2×1)", "r²SCAN+rVV10": 0.79, "RPBE": 0.31, "PBEsol": 0.74}, {"member": "a free monolayer of MoS₂, with one top S in 16 missing", "note": "Its flat form's atoms differ in height by 1.8 Å, so that form isn't a level layer. Its own record lists doubts.", "r²SCAN+rVV10": -0.26, "PBEsol": -0.2, "rev-vdW-DF2": -0.27}, {"member": "bare AlN(10-10)", "r²SCAN+rVV10": 0.64, "PBEsol": 0.53, "rev-vdW-DF2": 0.58}, {"member": "bare CoSi₂(111), ending in a Si–Co–Si trilayer", "r²SCAN+rVV10": 0.97, "RPBE": 0.18}, {"member": "bare GaAs(110)", "r²SCAN+rVV10": 1.57, "PBEsol": 1.66, "rev-vdW-DF2": 1.45}, {"member": "bare GaN(10-10)", "note": "Its flat form's atoms differ in height by 1.0 Å, so that form isn't a level layer.", "r²SCAN+rVV10": 0.59, "PBEsol": 0.41, "rev-vdW-DF2": 0.51}, {"member": "bare Ge(100), with buckled dimers (p(2×2))", "note": "Its heaped form reaches 1.3 Å deeper than the flat one, into the surface or a hollow of it, and so isn't a mound on top. A reacted structure lies 0.3 eV lower in r²SCAN+rVV10. In PBEsol and rev-vdW-DF2 its lone adatom is another, from a wider search. Its own record lists doubts.", "r²SCAN+rVV10": 0.71, "PBEsol": 0.65}, {"member": "bare MgO(100)", "note": "Its flat form's atoms differ in height by 1.2 Å, so that form isn't a level layer. Its own record lists doubts.", "r²SCAN+rVV10": -0.27, "PBEsol": -0.32, "rev-vdW-DF2": -0.22}, {"member": "bare NiAl(110)", "r²SCAN+rVV10": 0.84, "RPBE": 0.4}, {"member": "bare RuAl(110)", "note": "In r²SCAN+rVV10 its lone adatom is another, from a wider search. Its own record lists doubts.", "PBEsol": 0.97, "r²SCAN+rVV10": 1.05, "RPBE": 0.65}, {"member": "bare RuO₂(110)", "note": "In RPBE its lone adatom is another, from a wider search. Its own record lists doubts.", "PBEsol": -0.22, "r²SCAN+rVV10": -0.1, "RPBE": -0.6}, {"member": "bare Si(100), with buckled dimers (p(2×2))", "note": "Its own record lists doubts.", "r²SCAN+rVV10": 1.42, "PBEsol": 0.94, "rev-vdW-DF2": 1.05}, {"member": "bare TaC(100)", "r²SCAN+rVV10": 0.42, "RPBE": 0.23, "PBEsol": 0.3}, {"member": "bare TiC(100)", "r²SCAN+rVV10": -0.5, "RPBE": -0.87, "PBEsol": -0.4}, {"member": "bare TiN(100)", "note": "Its own record lists doubts.", "r²SCAN+rVV10": 0.8, "RPBE": 0.73, "PBEsol": 0.48}, {"member": "bare TiN(111), ending in Ti", "note": "Its own record lists doubts.", "PBEsol": 1.88, "r²SCAN+rVV10": 1.89, "RPBE": 1.46}, {"member": "bare WC(0001), ending in W", "r²SCAN+rVV10": 0.93, "RPBE": 0.47, "PBEsol": 0.98}, {"member": "bare cubic TaN(100), distorted", "note": "Its own record lists doubts.", "PBEsol": 0.95, "r²SCAN+rVV10": 1.04}, {"member": "bare monoclinic HfO₂(-111)", "r²SCAN+rVV10": 0.12, "PBEsol": 0.15, "rev-vdW-DF2": 0.02}, {"member": "bare rutile TiO₂(110)", "r²SCAN+rVV10": -0.11, "PBEsol": -0.37, "rev-vdW-DF2": -0.28}, {"member": "bare wurtzite ZnO(10-10)", "note": "Its flat form's atoms differ in height by 1.0 Å, so that form isn't a level layer.", "r²SCAN+rVV10": 0.27, "PBEsol": 0.05, "rev-vdW-DF2": 0.15}, {"member": "bare α-Al₂O₃(0001)", "note": "Its flat form's atoms differ in height by 1.2 Å, so that form isn't a level layer.", "r²SCAN+rVV10": 0.34, "PBEsol": 0.29, "rev-vdW-DF2": 0.36}, {"member": "bare β-Mo₂N(001)", "note": "Its flat form's atoms differ in height by 1.0 Å, so that form isn't a level layer. Its heaped form is an upright chain, and not a compact mound. Its own record lists doubts.", "PBEsol": 3.15, "r²SCAN+rVV10": 3.23, "RPBE": 1.95}, {"member": "bare β-Si₃N₄(0001)", "note": "Its flat form's atoms differ in height by 0.8 Å, so that form isn't a level layer. In PBEsol its lone adatom is another, from a wider search.", "r²SCAN+rVV10": 0.85, "PBEsol": 0.8, "rev-vdW-DF2": 0.73}, {"member": "bare θ-TaN(0001), ending in Ta", "note": "Its own record lists doubts.", "PBEsol": 1.63, "r²SCAN+rVV10": 1.72, "RPBE": 1.25}, {"member": "graphene", "r²SCAN+rVV10": -0.4, "PBEsol": -0.66, "rev-vdW-DF2": -0.2}, {"member": "hydroxylated monoclinic HfO₂(-111), with 2.3 terminal OH and 2.3 bridging OH per nm²", "r²SCAN+rVV10": 0.71, "PBEsol": 0.41}, {"member": "hydroxylated α-Al₂O₃(0001), with 15.3 bridging OH per nm²", "note": "Its flat form's atoms differ in height by 1.0 Å, so that form isn't a level layer. Its own record lists doubts.", "r²SCAN+rVV10": -0.54, "PBEsol": -0.47, "rev-vdW-DF2": -0.51}, {"member": "monolayer 1T-PtSe₂", "r²SCAN+rVV10": -0.62, "PBEsol": -0.59, "rev-vdW-DF2": -0.53}, {"member": "monolayer MoTe₂", "r²SCAN+rVV10": -0.64, "PBEsol": -0.69}, {"member": "monolayer h-BN", "note": "Its flat form's atoms differ in height by 1.0 Å, so that form isn't a level layer.", "r²SCAN+rVV10": -0.38, "PBEsol": -0.5, "rev-vdW-DF2": -0.31}, {"member": "α-cristobalite SiO₂(101) with 4.9 F per nm²", "note": "Its flat form's atoms differ in height by 1.0 Å, so that form isn't a level layer.", "r²SCAN+rVV10": -0.13, "PBEsol": -0.08, "rev-vdW-DF2": -0.06}, {"member": "α-cristobalite SiO₂(101) with 4.9 single silanols per nm²", "note": "Its flat form's atoms differ in height by 1.3 Å, so that form isn't a level layer. Its own record lists doubts.", "r²SCAN+rVV10": -0.05, "PBEsol": -0.24, "rev-vdW-DF2": -0.1}, {"member": "β-Si₃N₄(10-10) with 4.5 NH₂ and 4.5 NH per nm²", "note": "Its own record lists doubts.", "r²SCAN+rVV10": 0.77, "PBEsol": 0.66, "rev-vdW-DF2": 0.7}, {"member": "θ-TaN(0001), with a full layer of NH in the places of the next N", "note": "In r²SCAN+rVV10 its lone adatom is another, from a wider search. Its own record lists doubts.", "PBEsol": 0.4, "RPBE": 0.8}]}]}